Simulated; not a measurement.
{"material": "Cmcm ScGe₂(010) on R-3m KNdS₂(10-14)", "family": "metals on semiconductors and insulators", "design": {"substrate": "KNdS2", "film": "ScGe2", "fit": 1}, "method": "One abrupt interface between two stoichiometric slabs in vacuum, at 0 K, with the film strained to the substrate. Indices are on the axes of each space group's standard setting. Each crystal was relaxed beforehand in r²SCAN+rVV10 in VASP. The learned potential PET-MAD ranked its faces and endings, and with D3 chose the arrangement, and but for magnetic metals and some other magnets set the film's thinning and inner displacements and each slab's far face, which DFT holds as they are. r²SCAN+rVV10 in our DFT code (PAW, 480 eV, dipole correction) relaxed up to 6 Å on each side of the interface, and the same atoms of each slab alone, for up to three pairs of endings. The values are those of the pair with the highest work of separation less the cost of its two cuts, which is the potential's less what the bare slabs gain in DFT. Band edges are those of the unstrained bulk crystals in HSE06, plus any spin–orbit shift from r²SCAN in VASP, lined up by the atoms' potentials in each slab's middle, and followed to the interface along any field there.", "check_against_measurements": {"summary": "The barriers were compared with published measurements on 249 pairs, whatever face was measured and with a pair's two barriers related by its measured gap, and were 0.45 eV off for electrons and 0.53 for holes (root mean square), with the largest misses on wide gaps. Their differences between two substrates under one metal beat predicting none, though for electrons only narrowly without the gaps of over 5 eV, but those between two metals on one substrate didn't: they were 0.44 eV off against 0.38, though 70% of those measured at 0.2 eV or more had the right sign. The works were compared with those of 62 pairs, mostly from liquid drops on ceramics or glass and then raised by 28% (the median by which the solid metals' calculated surface energies exceed their liquids' measured surface tensions), and were 0.76 J/m² too high on average, most of all on nitrides, SiC and diamond, and their differences were worse than predicting none (1.04 against 0.54 J/m²). The dipole is unchecked. Where two metals' barriers were calculated to differ by 0.65 eV or more, the measured difference was typically a third of that, so a ranking of metals is the calculation's, and may not hold in real contacts. The 25 electron barriers that were calculated at 0.6 eV or less, with 1.5 eV or more for holes, were 0.5 eV too low on average. About a fifth of the library was added after this comparison: most of its magnets, ordered alloys and semimetals, every crystal of over 24 atoms, and those with Pr, Nd or a noble gas. Eleven electron barriers with those metals, seven of them Cr's, were then 0.77 eV off, or 0.43 without Cr on BN, which was 2.2 eV too low. Three more were stopped unfinished.", "properties": {"electron barrier": {"bar": "missed, with an error in a change of substrate of 0.63 eV, against a bar of 0.40 and 1.31 for predicting no change", "least_change_taken_as_resolved": "0.65 eV"}, "hole barrier": {"bar": "missed, with an error in a change of substrate of 0.80 eV, against a bar of 0.40 and 1.71 for predicting no change", "least_change_taken_as_resolved": "0.8 eV"}}, "failed": {"a barrier's change between two metals on one substrate": "an error of 0.44 eV, against a bar of 0.40 and 0.38 for predicting no change", "work of separation": "an error in a change of 1.04 J/m², against a bar of 0.45 and 0.54 for predicting no change"}}, "known_limit": "Against measurements of liquid metals on crystals with a gap, this method's works of separation did worse than predicting no change. They are those of ideal, clean faces, and can be many times the measured ones, above all on diamond, SiC and nitrides.", "warnings": ["The 4f electrons of Nd are held in the core, as for a trivalent atom, by pslibrary's PAW files with an added f projector that was set by agreement with VASP.", "In real KNdS₂, 4f levels can lie inside this gap, which may then be narrower, and neither code has them.", "Nothing tests how far the two crystals would react in time, or whether this interface could be grown. Other faces, endings or oxygen contents can give very different values."], "caution": "Some of these results are doubtful; see the notes after them.", "substrate": {"formula": "KNdS2", "space_group": "R-3m", "lattice_lengths_A": [4.172, 4.172, 21.868], "face": "(10-14)", "cells_in_the_ending": 1, "outer_planes_before_relaxing": "KNdS, S at 0.3 Å", "on_the_relaxed_bare_face": "each element's outermost atom lies at a depth of 0.0 Å for K, 0.0 Å for S and 0.3 Å for Nd", "hse06_gap_eV": 3.07, "r2scan_rvv10_gap_without_spin_orbit_coupling_eV": 2.53, "spin_orbit_coupling_included": true, "bare_ionisation_energy_eV": 5.39, "bare_electron_affinity_eV": 2.31}, "film": {"formula": "ScGe2", "space_group": "Cmcm", "lattice_lengths_A": [3.868, 14.955, 3.777], "face": "(010)", "cells_in_the_ending": 1, "outer_planes_before_relaxing": "Ge₂, Sc at 2.2 Å, Ge at 2.9 Å", "on_the_relaxed_bare_face": "each element's outermost atom lies at a depth of 0.0 Å for Ge and 2.2 Å for Sc", "note": "The lattice lengths are the unstrained crystal's, and the bare levels the strained film's.", "bare_work_function_eV": 5.09}, "fit": "5 cells of ScGe₂(010) on 2 of KNdS₂(10-14), with [10-2] along [1-210], in 72.9 Å² and 108 atoms; the film is strained by +1.8% and −1.9% in the plane and +0.2% along its normal", "values": {"electron_barrier_eV": 1.04, "hole_barrier_eV": 2.03, "work_of_separation_J_per_m2": 0.82, "shortest_distance_across_A": 2.34, "interface_dipole_eV": 1.74}, "standard_errors": {}, "definitions": {"electron_barrier_eV": "The substrate's conduction edge less the Fermi level.", "hole_barrier_eV": "The Fermi level less the substrate's valence edge.", "work_of_separation_J_per_m2": "The energy to part the interface into two relaxed slabs, with the film still strained.", "shortest_distance_across_A": "The shortest distance between an atom of the substrate and one of the film.", "interface_dipole_eV": "How far joining raises the film's levels against the substrate's, from where a common vacuum level puts them."}, "search": ["the learned potential PET-MAD, with D3's dispersion, relaxed 32 placings of 2 pairs of endings, and has a work of separation of 0.64 J/m² for this one", "KNdS₂ ends, before relaxing and in one cell of its face, in KNdS, S at 0.3 Å", "ScGe₂ ends, before relaxing and in one cell of its face, in Ge₂, Sc at 2.2 Å, Ge at 2.9 Å", "the potential has no spin, and was given La in place of Nd"], "other_endings": ["in the same DFT with ScGe₂ ending in Sc, Ge at 0.7 Å, Ge at 2.4 Å, which ranks 0.05 J/m² behind: electron barrier 0.27 eV, hole barrier 2.81 eV, dipole +0.26 eV and work of separation 0.77 J/m², with a bare work function of 2.84 eV for ScGe₂ and Sc–S nearest across (its joined cell's furthest atom, of Sc, moved 0.61 Å; less sure, for charge in r²SCAN's own bands)"], "bonding": "shortest distance across 2.34 Å (Ge–S, the film's atom first); contacts within 1.17 times their covalent radii and 0.7 Å of both atoms' shortest: Ge–S 2.7 per nm² at 2.34–2.37 Å, Ge–Nd 4.1 per nm² at 3.09–3.72 Å, Ge–K 4.1 per nm² at 3.35–3.61 Å", "structure": {"cell_A": [[8.344, 0.0, 0.0], [0.0, 8.737, 0.0], [0.0, 0.0, 44.8]], "symbols": "S K Nd S S K Nd S S K Nd S S K Nd S S K Nd S S K Nd S S K Nd S S K Nd S S K Nd S S K Nd S S K Nd S S K Nd S Sc Ge Ge Sc Ge Ge Sc Ge Ge Sc Ge Ge Sc Ge Ge Sc Ge Ge Sc Ge Ge Sc Ge Ge Sc Ge Ge Sc Ge Ge Sc Ge Ge Sc Ge Ge Sc Ge Ge Sc Ge Ge Sc Ge Ge Sc Ge Ge Sc Ge Ge Sc Ge Ge Sc Ge Ge Sc Ge Ge", "substrate_atoms": 48, "positions_from_the_learned_potential_A": [[0.0, 1.05, 6.9], [2.09, 7.38, 6.96], [2.09, 2.89, 7.16], [0.0, 4.92, 7.2], [2.09, 3.07, 9.97], [8.34, 0.68, 10.09], [8.34, 5.09, 10.07], [2.08, 7.04, 10.23], [0.0, 5.18, 13.01], [2.09, 2.76, 13.16], [2.09, 7.13, 13.16], [0.0, 0.34, 13.32], [2.09, 7.17, 16.02], [0.0, 4.75, 16.18], [0.0, 0.38, 16.18], [2.09, 2.33, 16.34], [8.33, 0.47, 19.09], [2.07, 6.84, 19.3], [2.09, 2.46, 19.24], [0.01, 4.43, 19.48], [2.09, 2.44, 22.05], [8.27, 0.16, 22.31], [0.04, 4.36, 22.45], [2.03, 6.51, 22.57], [4.17, 1.05, 6.9], [6.26, 7.38, 6.96], [6.26, 2.89, 7.16], [4.17, 4.92, 7.2], [6.26, 3.07, 9.97], [4.17, 0.68, 10.09], [4.17, 5.09, 10.07], [6.25, 7.04, 10.23], [4.17, 5.18, 13.01], [6.26, 2.76, 13.16], [6.26, 7.13, 13.16], [4.17, 0.34, 13.32], [6.26, 7.17, 16.02], [4.17, 4.75, 16.18], [4.17, 0.38, 16.18], [6.26, 2.33, 16.34], [4.18, 0.46, 19.1], [6.26, 6.82, 19.23], [6.24, 2.48, 19.25], [4.15, 4.47, 19.5], [6.23, 2.51, 22.06], [4.21, 0.12, 22.46], [4.14, 4.35, 22.48], [6.28, 6.38, 22.35], [3.77, 3.23, 37.9], [6.27, 4.1, 37.68], [4.6, 4.97, 35.85], [7.11, 5.84, 35.11], [6.28, 4.1, 32.96], [5.45, 6.72, 32.91], [4.61, 4.98, 30.73], [5.44, 2.35, 30.03], [5.45, 6.69, 28.34], [6.28, 4.05, 27.63], [6.69, 6.23, 24.68], [4.6, 4.92, 25.53], [5.44, 6.72, 37.9], [7.94, 7.6, 37.68], [6.27, 8.47, 35.85], [0.43, 0.6, 35.11], [7.95, 7.6, 32.96], [7.12, 1.48, 32.91], [6.28, 8.47, 30.73], [7.11, 5.85, 30.03], [7.12, 1.49, 28.36], [7.92, 7.64, 27.73], [0.48, 0.55, 25.59], [6.24, 8.56, 25.55], [7.11, 1.48, 37.9], [1.27, 2.35, 37.68], [7.94, 3.22, 35.85], [2.1, 4.1, 35.11], [1.27, 2.35, 32.96], [0.44, 4.97, 32.91], [7.95, 3.23, 30.73], [0.44, 0.61, 30.03], [0.42, 5.0, 28.28], [1.28, 2.37, 27.69], [2.06, 4.09, 25.47], [8.03, 2.93, 25.31], [0.43, 4.98, 37.9], [2.93, 5.85, 37.68], [1.27, 6.72, 35.85], [3.77, 7.59, 35.11], [2.94, 5.85, 32.96], [2.11, 8.47, 32.91], [1.27, 6.72, 30.73], [2.11, 4.1, 30.03], [2.1, 8.45, 28.29], [2.95, 5.82, 27.66], [3.73, 7.69, 25.67], [1.4, 6.66, 24.88], [2.1, 8.47, 37.9], [4.6, 0.61, 37.68], [2.94, 1.48, 35.85], [5.44, 2.35, 35.11], [4.61, 0.61, 32.96], [3.78, 3.23, 32.91], [2.94, 1.48, 30.73], [3.77, 7.6, 30.03], [3.78, 3.22, 28.35], [4.63, 0.6, 27.79], [5.41, 2.35, 25.48], [2.98, 1.49, 25.51]], "relaxed_positions_A": [[0.0, 1.05, 6.9], [2.09, 7.38, 6.96], [2.09, 2.89, 7.16], [0.0, 4.92, 7.2], [2.09, 3.07, 9.97], [8.34, 0.68, 10.09], [8.34, 5.09, 10.07], [2.08, 7.04, 10.23], [0.0, 5.18, 13.01], [2.09, 2.76, 13.16], [2.09, 7.13, 13.16], [0.0, 0.34, 13.32], [2.09, 7.17, 16.02], [0.0, 4.75, 16.18], [0.0, 0.38, 16.18], [2.09, 2.33, 16.34], [8.33, 0.47, 19.04], [2.06, 6.8, 19.24], [2.08, 2.42, 19.19], [-0.0, 4.36, 19.43], [2.09, 2.44, 21.99], [8.27, 0.11, 22.24], [0.01, 4.26, 22.32], [2.01, 6.39, 22.48], [4.17, 1.05, 6.9], [6.26, 7.38, 6.96], [6.26, 2.89, 7.16], [4.17, 4.92, 7.2], [6.26, 3.07, 9.97], [4.17, 0.68, 10.09], [4.17, 5.09, 10.07], [6.25, 7.04, 10.23], [4.17, 5.18, 13.01], [6.26, 2.76, 13.16], [6.26, 7.13, 13.16], [4.17, 0.34, 13.32], [6.26, 7.17, 16.02], [4.17, 4.75, 16.18], [4.17, 0.38, 16.18], [6.26, 2.33, 16.34], [4.17, 0.46, 19.04], [6.25, 6.78, 19.18], [6.25, 2.43, 19.18], [4.15, 4.4, 19.41], [6.2, 2.46, 21.98], [4.19, 0.06, 22.32], [4.15, 4.29, 22.27], [6.27, 6.3, 22.29], [3.86, 3.14, 37.89], [6.36, 4.01, 37.67], [4.69, 4.88, 35.84], [7.19, 5.76, 35.1], [6.37, 4.01, 32.95], [5.53, 6.63, 32.9], [4.7, 4.89, 30.72], [5.53, 2.27, 30.02], [5.57, 6.61, 28.37], [6.34, 3.97, 27.46], [6.14, 6.31, 24.63], [4.38, 4.69, 25.39], [5.52, 6.63, 37.89], [8.03, 7.51, 37.67], [6.36, 8.38, 35.84], [0.52, 0.51, 35.1], [8.03, 7.51, 32.95], [7.2, 1.39, 32.9], [6.36, 8.38, 30.72], [7.2, 5.76, 30.02], [7.21, 1.41, 28.35], [8.0, 7.58, 27.59], [0.56, 0.57, 25.5], [6.36, 8.67, 25.51], [7.19, 1.39, 37.89], [1.35, 2.27, 37.67], [8.03, 3.14, 35.84], [2.19, 4.01, 35.1], [1.36, 2.26, 32.95], [0.53, 4.89, 32.9], [8.03, 3.14, 30.72], [0.52, 0.52, 30.02], [0.5, 4.91, 28.27], [1.36, 2.28, 27.57], [1.79, 4.27, 25.59], [8.04, 2.88, 25.06], [0.52, 4.89, 37.89], [3.02, 5.76, 37.67], [1.35, 6.63, 35.84], [3.86, 7.5, 35.1], [3.03, 5.76, 32.95], [2.2, 8.38, 32.9], [1.36, 6.64, 30.72], [2.19, 4.01, 30.02], [2.18, 8.37, 28.29], [3.09, 5.73, 27.68], [3.87, 7.53, 25.68], [1.62, 6.75, 24.79], [2.19, 8.38, 37.89], [4.69, 0.52, 37.67], [3.02, 1.39, 35.84], [5.52, 2.26, 35.1], [4.7, 0.52, 32.95], [3.87, 3.14, 32.9], [3.03, 1.39, 30.72], [3.86, 7.51, 30.02], [3.87, 3.13, 28.37], [4.71, 0.49, 27.76], [5.32, 2.23, 25.48], [3.09, 1.18, 25.4]], "largest_force_eV_per_A": 0.031}, "notes_on_the_results": {"warnings": ["The joined cell has rearranged, moving an atom of Ge in ScGe₂ by 1.4 Å, and another search could end elsewhere.", "The crystals have begun to react or mix, and the values include that. These atoms have lost at least half of their shortest bonds to their own crystal, and are bonded to the other: 1 Ge of ScGe₂ (from Sc to S)."]}, "run_times": ["structure search with the learned potential PET-MAD and D3 (108 atoms): 173 s on 16 vCPUs (AMD EPYC).", "r²SCAN+rVV10 potentials and edges of a bulk crystal in our DFT code (4 atoms): 8 s on 16 vCPUs (Intel Xeon).", "HSE06 band edges of a bulk crystal in our DFT code (4 atoms): 13 s on 16 vCPUs (AMD EPYC).", "r²SCAN+rVV10 relaxation of a slab in our DFT code, 5 runs (48 to 108 atoms): 43 to 446 s each on 16 vCPUs (AMD EPYC, Intel Xeon).", "r²SCAN+rVV10 single point of a slab in our DFT code, 5 runs (48 to 108 atoms): 31 to 305 s each on 16 vCPUs (AMD EPYC, Intel Xeon)."]}